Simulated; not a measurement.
{"series": "Core-level shifts of the host's atoms around a guest on a site of Zr next to Sc on a site of Zr in monoclinic ZrO₂", "what_changes": "the guest and the charge, and with them at times the shape or the kind of site", "about": "These values are gathered from the members' own records, and the series may have further members that aren't given here. A pair of members is compared in the methods that have both. The methods disagree on it if two put it in opposite orders, each by more than any stated margin, and it's otherwise too close to tell if one is within that margin. Signs are counted likewise. A percentage is null where the mean size is within the margin. Agreement between methods doesn't show that they're right.", "quantities": [{"quantity": "the O 1s shift of any O that is bonded to H, or else of the defect's own O, or else of the one whose bonds it changes most, or if our count of bonds finds none, of the one within 5.5 Å that has the largest initial-state shift, against its own site in the perfect crystal (or, if it's on none, the mean of the sites), in eV", "methods_and_checks": ["Each is a ΔSCF shift in VASP, with a whole core hole, on r²SCAN's structure in a cell of 144 sites, and is positive for a higher binding energy. A small v is a vacancy. This method missed its lab check: r²SCAN's shifts of hosts' atoms were a mean 56% off those measured for the same bonds at surfaces, at interfaces and in films, mostly too large at charged defects and too small at neutral ones, and its shifts of guests were 89% off. That of Si–H in silicon had the wrong sign, and no metal's line was checked."], "members": [{"member": "Ge_Zr–Sc_Zr(-1)", "note": "The O is on or near a site of its own, 1.9 Å from the nearest part of the defect, and has 1 Ge at 1.91 Å, 2 Zr at 2.22 to 2.26 Å and 1 Sc at 2.67 Å.", "r²SCAN": -0.16, "HSE06": -0.2, "PBEsol": -0.18}, {"member": "Hf_Zr–Sc_Zr(-1)", "note": "The O is on or near a site of its own, 2.2 Å from the nearest part of the defect, and has 2 Zr at 2.13 to 2.24 Å, 1 Hf at 2.20 Å and 1 Sc at 2.21 Å.", "r²SCAN": -0.38, "HSE06": -0.41, "PBEsol": -0.37}, {"member": "Mg_Zr–Sc_Zr(-1)", "note": "The O is on or near a site of its own, 2.0 Å from the nearest part of the defect, and has 1 O at 1.49 Å, 1 Mg at 2.05 Å and 1 Zr at 2.23 Å.", "r²SCAN": 2.02, "HSE06": 2.13, "PBEsol": 1.87}, {"member": "Nb_Zr–Sc_Zr(0)", "note": "The O is on or near a site of its own, 1.9 Å from the nearest part of the defect, and has 1 Nb at 1.88 Å, 1 Sc at 2.17 Å and 1 Zr at 2.22 Å. Another O's initial-state shift in r²SCAN is the other way, -0.28 eV against this one's +0.60.", "r²SCAN": 0.39, "HSE06": 0.42, "PBEsol": 0.35}, {"member": "Sc_Zr–Sc_Zr(0)", "note": "The O is on or near a site of its own, 2.1 Å from the nearest part of the defect, and has 1 O at 1.48 Å and 2 Sc at 2.10 to 2.26 Å.", "r²SCAN": 2.28, "HSE06": 2.41, "PBEsol": 2.13}], "agreement": {"margin": 0.1, "all methods": {"on_each_member's_sign": {"agree": 5, "disagree": 0}, "on_each_pair's_order": {"agree": 10, "disagree": 0}}, "HSE06 against r²SCAN": {"on_each_member's_sign": {"agree": 5, "disagree": 0}, "on_each_pair's_order": {"agree": 10, "disagree": 0}, "mean_difference": 0.04, "mean_absolute_difference_as_percent_of_the_mean_size": 6.5, "mean_absolute_difference_in_changes_between_members_as_percent_of_their_mean_size": 6.4}, "PBEsol against r²SCAN": {"on_each_member's_sign": {"agree": 5, "disagree": 0}, "on_each_pair's_order": {"agree": 10, "disagree": 0}, "mean_difference": -0.07, "mean_absolute_difference_as_percent_of_the_mean_size": 7.1, "mean_absolute_difference_in_changes_between_members_as_percent_of_their_mean_size": 6.0}}}]}